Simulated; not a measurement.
{"formula": "Rb3ScAs2", "space_group": "Ibam", "property": "effective masses", "method": {"name": "r²SCAN+rVV10 without spin–orbit coupling or phonons, as the bare bands' conductivity masses, averaged over each edge's carriers at 300 K", "program": "The DFT code and BoltzTraP2 26.3.1", "known_error": "In our tests against HSE06 with spin–orbit coupling, r²SCAN's mean masses were 8% off for the electrons of 12 semiconductors and 13% off for the holes of nine, which were mostly too light."}, "notes": ["A carrier's mass is the harmonic mean over directions.", "The distance to the next band is the least at one k-point, among the states within 0.1 eV of the edge."], "caution": "The crystal's structure or ground state is in some doubt; see the notes after the results.", "values": {"electron_mass_mₑ": 0.45, "electron_masses_by_direction_mₑ": {"along a": 0.4, "along b": 0.48, "along c": 0.5}, "electron_density_of_states_mass_mₑ": 0.44, "effective_density_of_conduction_states_at_300_K_per_cm3": 7.2e+18, "conduction_bottom_at": "Γ", "distance_to_the_next_conduction_band_eV": 0.64, "hole_mass_mₑ": 0.86, "hole_masses_by_direction_mₑ": {"along c": 0.48, "along a": 0.8, "along b": 7.2}, "hole_density_of_states_mass_mₑ": 1.2, "effective_density_of_valence_states_at_300_K_per_cm3": 3.4e+19, "valence_top_at": "Γ", "distance_to_the_next_valence_band_eV": 0.44}, "structure": {"cell": {"a": 8.175, "b": 15.243, "c": 6.983}, "sites": [["Rb", "4a", 0, 0, 0.25], ["Rb", "8j", 0.2161, 0.3145, 0], ["Sc", "4b", 0.5, 0, 0.25], ["As", "8j", 0.1802, 0.5924, 0]], "relaxed_in": "r²SCAN+rVV10", "starting_structure": "a guess, made by putting other elements into another crystal's structure, and relaxing or resizing it with learned potentials"}, "ground_state": {"method": "r²SCAN+rVV10", "program": "dft", "energy_above_hull_meV_per_atom": 0, "magnetic_order": "none"}, "notes_on_the_results": {"notes": ["The remaining notes are on the crystal's structure and ground state.", "At its size, the gap in r²SCAN+rVV10 is typically 20 to 40% too narrow, by our tests, and can be under half the real one."]}, "run_times": {"this_property": ["r²SCAN+rVV10 single point with band energies, 5 runs (12 atoms, 48 k-points): from 8 s (bands at 30 k-points) to 33 s (bands at 194 k-points) on 16 vCPUs, summing to 1.8 min.", "r²SCAN+rVV10 single point with band energies (12 atoms, 48 k-points, bands at 4 k-points): 11 s on 4 vCPUs (AMD EPYC).", "BoltzTraP2, band interpolation and Boltzmann transport (12 atoms, 2 bands, 312 irreducible k-points): 9 s on 4 vCPUs (AMD EPYC).", "Together these used 30 vCPU-minutes."]}}